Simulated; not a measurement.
{"film": "amorphous Ga–Zn oxide (Ga:Zn = 1:5)", "defect": "an oxygen vacancy", "series": "Oxygen vacancies in amorphous Ga–Zn oxide (Ga:Zn = 1:5), from site to site", "method": "Plane-wave PAW DFT in our DFT code, at the one k-point (¼, ¼, ¼) and at the film's own fixed lattice. r²SCAN found the structures, with the middle of a smooth cutoff at 330 eV in the searches and then at 540 eV. HSE06, DD-PBE0 and HISS are single points at those structures, at 510 eV. DD-PBE0 has 1/ε∞ = 0.288 of exact exchange, by the film's calculated ε∞, and HISS is a double range-separated hybrid. An even number of electrons was relaxed without spin, and then tested for a lower magnetic state in r²SCAN, but in the hybrids only at saddles with a narrow gap. \"HSE06, relaxed\" is no single point, but has each structure converged again in HSE06. At each charge DFT relaxed starting structures about the site, and for a full shell that stayed there a learned potential proposed more. The lowest form at the site was taken, which needn't be the lowest in the cell. Where hops were searched, it then settled, step by step, into any lower minimum that it reaches with its electrons kept, either over less than 0.2 eV or, if that minimum is no hop away, by a way no higher than its lowest hop. Values are for the settled form unless they say otherwise. A vacancy lies at that O site of the perfect film which is left over when all O are matched to those by the least movement, so it can move while trapped electrons stay on some of the same metals. An ionised one often settles at another site, and its main level then includes that move. Annealing, which wasn't done, would let an ionised one find lower sites and the glass close up further about it, and so raise its levels. A hop moves an O or H by over 1.5 Å to another site, or changes what an H is bonded to. It keeps any trapped electrons at every minimum and saddle on its way, and in r²SCAN has a barrier back of at least 0.15 eV. Its barrier is r²SCAN's highest saddle over the start, with no zero-point energy or correction for images. Where it has several, those within 0.1 eV of that one were tested too, and some lower ones, as where its prefactor is large. Its rate adds the waiting time over any of them that lengthens the wait by a quarter or more in some method. An untested one may still be the slowest. A rate is along that one way, and counts no time in any minimum but the start. A hop's end may fall further. A single hop may be undone, so these aren't the activation energies of diffusion. Climbing-image nudged elastic bands (NEBs) ran towards the likeliest neighbouring minima. A saddle was sought at each hump, and any that converged was relaxed down both sides, until saddles, or NEBs with no hump, joined the two ends, or a few rounds had run. The lowest hops found are given, with each sort of end in turn. Rates are from harmonic transition-state theory with quantum modes and no thermal expansion, times Skodje and Truhlar's tunnelling factor for a parabolic barrier. A prefactor is one saddle's rate divided by exp(−barrier/kT), so it includes the zero-point energy, which the barrier leaves out. Every method's rate has r²SCAN's prefactor, in which any other mode within 15 cm⁻¹ of zero counts as 15. The modes are the whole cell's, at the lower cutoff. Structures and charges are r²SCAN's. In, Ga and Zn count as bonded to O within 2.65, 2.35 and 2.5 Å, and to H within 2.45, 2.2 and 2.25. A bond to O is broken or made if it passes that by 0.15 Å on both sides. Coordinates are in Å from the O, the vacant site, the H or the middle of two H.", "film's_making": "The film is modelled by 7 cubic, periodic and stoichiometric cells of 150 atoms, with no surface and no hydrogen of their own. A learned potential cooled each from a melt, at 30 K/ps from 1,900 to 700 K, at no pressure. Most compositions were cooled more slowly, but those like this one then tend to crystallise. 1 more of this film's cells was dropped for beginning to crystallise. r²SCAN relaxed the cells to zero pressure, though a cube keeps a shear stress of about 1 GPa, and aged them: it put a vacancy (neutral, and +2) or a proton at each O, or a hydride beside each metal atom, relaxed, undid that and relaxed again, and kept any form that was over 0.04 eV lower with no O–O or metal–metal bond. A wider search can still find lower ones. A sputtered or ALD film isn't made so, and its structure may differ.", "known_errors": "At 34 sites r²SCAN's search was repeated with twice the effort and another seed. Of their 50 lowest barriers, 37 stayed within 0.05 eV. The rest moved by a median of 24%, and three several-fold, mostly as the defect began in another form. At the full cutoff and with opposite finite differences, 12 hops' r²SCAN prefactors moved by 0.08 of a decade (root mean square; 20%), but the harmonic approximation itself wasn't tested. Converged again in cells eight times as large, in r²SCAN at the lower cutoff, 61 barriers moved by 0.10 eV (root mean square; 12% of their mean), and most where the defect rearranges the film widely. Nine more had saddles whose filled level lay over r²SCAN's conduction edge or within 0.3 eV of it, and at least four of those ionised. Even with their electrons kept at the defect, the nine fell by 25% on average (17% in HSE06 at those structures), and two by over 75%. At the same structures, 31 r²SCAN barriers differed in VASP by 0.05 eV (root mean square; 6%). Against the RPA at the same structures, 36 barriers of defects with H were on average 12% lower in r²SCAN, and 7 to 8% in HSE06 and DD-PBE0, while HISS's scattered by 12%. For 24 of bare vacancies, the root mean square difference was 5% in HSE06 and DD-PBE0, 10% in r²SCAN and 14% in HISS. ", "lab_check": "We found no measured barrier or rate that is known to be this defect's, so these values are unchecked. Models of films' anneals and transistors' drift that were built on like calculations have missed their tests against measurements.", "cell": {"atoms": "Ga12 Zn60 O78", "side_Å": 12.41, "film's_density_g/cm³": 5.27}, "site": "cell 3, site 146 (GaZn3), an O that was chosen at random, apart from its cell's others", "charges": [{"charge": "+2", "start": {"vacant_O_site_in_the_perfect_film": {"its_metals_(and_how_many_O_each_has)": "Ga at 1.95 Å (4 O), Zn at 1.95 Å (4 O), Zn at 1.96 Å (4 O), Zn at 2.02 Å (4 O)", "Bader_charge_e": -1.3, "electron's_potential_energy_over_the_mean_at_O_eV": -0.28}}, "search": "13 relaxations at neighbouring places, 46 NEBs and 50 saddles, after pooling with another search in this cell", "hops": [{"hop": "the vacancy moves", "saddles_on_the_way": 4, "at_the_highest": "a rearrangement on the way", "film's_change": {"furthest_move": "O by 1.59 Å", "move_over_0.5_Å": "8 O, 8 Zn and 1 Ga", "bonds_broken": "1 Ga–O and 11 Zn–O", "bonds_made": "1 Ga–O and 8 Zn–O"}, "saddle": {"its_unstable_mode_moves_most": "O", "moving_O's_metals": "Zn at 1.90 Å (4 O), Zn at 1.91 Å (3 O), Zn at 1.92 Å (4 O)", "atoms_within_3.5_Å_of_the_moving_O_xyz": "O 0.00 0.00 0.00; Zn 0.04 1.83 0.51; Zn -1.07 0.41 -1.52; Zn 0.90 -1.61 0.55; O -0.63 2.26 -1.43; O 2.00 -1.53 -1.11; Ga 2.54 0.40 -1.12; Zn -1.82 -1.53 1.83; O -0.31 -2.66 1.71; O 3.08 0.55 0.60; O 1.25 1.38 2.77; O -2.33 -0.52 -2.48; O -1.51 2.62 1.67; Zn 2.50 -0.02 2.42", "imaginary_wavenumber_cm⁻¹": 120}, "end": {"metals_about_the_emptied_site": "GaZn3"}, "end_over_the_start_eV": {"r²SCAN": 0.07, "HSE06": 0.04, "DD-PBE0": 0.01, "HISS": -0.11, "HSE06, relaxed": 0.04}, "barrier_eV": {"r²SCAN": 0.55, "HSE06": 0.55, "DD-PBE0": 0.54, "HISS": 0.47, "HSE06, relaxed": 0.56}, "barrier's_range_across_methods": {"eV": 0.08, "percent_of_their_mean": 16}, "repeats": [{"method": "Exact exchange with RPA correlation in our DFT code, on r²SCAN's orbitals, with a screening cutoff of 200 eV and at the same k-point and structures. The program warns of so coarse a mesh, but in one InGaZnO₄ cell a 2×2×2 one moved a level and two barriers by under 0.01 eV (about 1% of a barrier).", "barrier_eV": 0.59}], "zero-point_change_eV": 0.04, "rates": {"100 °C": {"prefactor_THz": 0.83, "log10_of_the_rate_per_second": {"r²SCAN": 4.4, "HSE06": 4.4, "DD-PBE0": 4.7, "HISS": 5.5, "HSE06, relaxed": 4.4}, "range_in_decades": 1.1}, "250 °C": {"prefactor_THz": 1.0, "log10_of_the_rate_per_second": {"r²SCAN": 6.7, "HSE06": 6.7, "DD-PBE0": 6.8, "HISS": 7.5, "HSE06, relaxed": 6.6}, "range_in_decades": 0.8}, "400 °C": {"prefactor_THz": 1.1, "log10_of_the_rate_per_second": {"r²SCAN": 7.9, "HSE06": 7.9, "DD-PBE0": 8.0, "HISS": 8.5, "HSE06, relaxed": 7.9}, "range_in_decades": 0.6}}}, {"hop": "the vacancy moves", "saddles_on_the_way": 4, "at_the_highest": "a rearrangement on the way", "film's_change": {"furthest_move": "O by 2.45 Å", "move_over_0.5_Å": "8 O, 7 Zn and 1 Ga", "bonds_broken": "10 Zn–O", "bonds_made": "10 Zn–O"}, "saddle": {"its_unstable_mode_moves_most": "Zn", "moving_O's_metals": "Ga at 1.88 Å (4 O), Zn at 2.07 Å (4 O), Zn at 2.08 Å (4 O)", "atoms_within_3.5_Å_of_the_moving_O_xyz": "O 0.00 0.00 0.00; Ga -0.33 1.28 -1.33; Zn 0.71 -1.78 -0.78; Zn -1.72 -0.44 1.08; Zn 1.97 1.31 0.85; Zn 1.34 -1.24 1.88; O -0.51 -1.00 2.47; O 1.13 0.93 -2.39; O 2.77 -0.46 0.72; O -1.89 0.79 -2.11; Zn 2.86 0.06 -1.37; O -3.22 0.67 0.64; O 1.38 -2.98 0.78; O 2.01 -1.54 -2.25; O -0.14 3.20 -1.29", "imaginary_wavenumber_cm⁻¹": 69}, "end": {"metals_about_the_emptied_site": "GaZn2"}, "end_over_the_start_eV": {"r²SCAN": 0.4, "HSE06": 0.4, "DD-PBE0": 0.4, "HISS": 0.44, "HSE06, relaxed": 0.4}, "barrier_eV": {"r²SCAN": 0.59, "HSE06": 0.57, "DD-PBE0": 0.56, "HISS": 0.58, "HSE06, relaxed": 0.57}, "barrier's_range_across_methods": {"eV": 0.03, "percent_of_their_mean": 5}, "zero-point_change_eV": 0.01, "rates": {"100 °C": {"prefactor_THz": 1.5, "log10_of_the_rate_per_second": {"r²SCAN": 4.2, "HSE06": 4.5, "DD-PBE0": 4.5, "HISS": 4.4, "HSE06, relaxed": 4.4}, "range_in_decades": 0.4}, "250 °C": {"prefactor_THz": 1.6, "log10_of_the_rate_per_second": {"r²SCAN": 6.5, "HSE06": 6.7, "DD-PBE0": 6.8, "HISS": 6.6, "HSE06, relaxed": 6.7}, "range_in_decades": 0.3}, "400 °C": {"prefactor_THz": 1.6, "log10_of_the_rate_per_second": {"r²SCAN": 7.8, "HSE06": 7.9, "DD-PBE0": 8.0, "HISS": 7.9, "HSE06, relaxed": 7.9}, "range_in_decades": 0.2}}}, {"hop": "the vacancy moves", "saddles_on_the_way": 4, "at_the_highest": "a rearrangement on the way", "film's_change": {"furthest_move": "O by 2.95 Å", "move_over_0.5_Å": "8 O and 7 Zn", "bonds_broken": "15 Zn–O", "bonds_made": "12 Zn–O"}, "saddle": {"its_unstable_mode_moves_most": "O", "moving_O's_metals": "Zn at 1.84 Å (3 O), Zn at 1.92 Å (4 O), Zn at 2.15 Å (5 O), Zn at 2.42 Å (4 O)", "atoms_within_3.5_Å_of_the_moving_O_xyz": "O 0.00 0.00 0.00; Zn -1.35 0.98 0.79; Zn 1.41 -0.81 -1.02; Zn 1.66 0.36 1.31; Zn -1.03 0.33 -2.16; O 2.10 -1.56 0.73; O 0.72 2.57 0.75; O -1.24 2.15 -1.65; O 0.54 -2.33 -1.92; Ga 0.25 2.95 -1.00; O -2.32 -0.14 2.23; Zn 0.86 -2.74 1.69", "imaginary_wavenumber_cm⁻¹": 123}, "end": {"metals_about_the_emptied_site": "Zn4"}, "end_over_the_start_eV": {"r²SCAN": 0.34, "HSE06": 0.36, "DD-PBE0": 0.37, "HISS": 0.37, "HSE06, relaxed": 0.36}, "barrier_eV": {"r²SCAN": 0.72, "HSE06": 0.76, "DD-PBE0": 0.78, "HISS": 0.8, "HSE06, relaxed": 0.76}, "barrier's_range_across_methods": {"eV": 0.08, "percent_of_their_mean": 10}, "zero-point_change_eV": -0.01, "rates": {"100 °C": {"prefactor_THz": 9.1, "log10_of_the_rate_per_second": {"r²SCAN": 3.2, "HSE06": 2.7, "DD-PBE0": 2.5, "HISS": 2.1, "HSE06, relaxed": 2.7}, "range_in_decades": 1.1}, "250 °C": {"prefactor_THz": 9.3, "log10_of_the_rate_per_second": {"r²SCAN": 6.0, "HSE06": 5.6, "DD-PBE0": 5.5, "HISS": 5.2, "HSE06, relaxed": 5.6}, "range_in_decades": 0.8}, "400 °C": {"prefactor_THz": 9.4, "log10_of_the_rate_per_second": {"r²SCAN": 7.6, "HSE06": 7.3, "DD-PBE0": 7.2, "HISS": 7.0, "HSE06, relaxed": 7.3}, "range_in_decades": 0.6}}}]}, {"charge": "0", "start": {"vacant_O_site_in_the_perfect_film": {"its_metals_(and_how_many_O_each_has)": "Ga at 1.95 Å (4 O), Zn at 1.95 Å (4 O), Zn at 1.96 Å (4 O), Zn at 2.02 Å (4 O)", "Bader_charge_e": -1.3, "electron's_potential_energy_over_the_mean_at_O_eV": -0.28}, "trapped_electrons": {"of_the_highest_filled_level": "Zn with 3 O has 15% (and gains 0.45 e), Zn with 3 O has 14% (and gains 0.38 e), Zn with 3 O has 13% (and gains 0.35 e)", "closest_of_those_metals": "Zn–Zn at 2.51 Å, against 3.24 in the perfect film"}}, "search": "14 relaxations at neighbouring places, 12 NEBs and 13 saddles", "ionising": "It can give electrons to the conduction band. In r²SCAN the lowest such way found has its top 0.54 eV over the start. That is only an upper bound, and has no rate, since the band lies well over its true edge at this k-point.", "hops": "None with a converged saddle and its electrons trapped all the way was found within about 3.5 eV, which doesn't show that there is none."}], "note_on_the_runs": "A run of rough relaxations has up to four, with the time of all and the steps of the longest.", "run_times": ["rough r²SCAN relaxations of a search, in our DFT code, 8 runs (149 atoms): 101 to 708 s each on 4 vCPUs (AMD EPYC, Intel Xeon).", "rough r²SCAN bands, with their saddles and descents, in our DFT code, 43 runs (149 atoms): 179 to 3,284 s each on 4 vCPUs (AMD EPYC, Intel Xeon).", "a rough r²SCAN saddle and its descents, in our DFT code, 4 runs (149 atoms): 208 to 1,041 s each on 4 vCPUs (AMD EPYC, Intel Xeon).", "rough r²SCAN bands, with their saddles and descents, in our DFT code, 15 runs (149 atoms): 145 to 959 s each on 8 vCPUs (AMD EPYC, AMD EPYC 9755).", "r²SCAN saddle search and single point, in our DFT code, 4 runs (149 atoms): 150 to 480 s each on 8 vCPUs (AMD EPYC, AMD EPYC 9755, Intel Xeon).", "single points in HSE06, DD-PBE0, HISS, with the search for lower states, in our DFT code, 5 runs (149 atoms): 36 to 49 s each on one H100.", "HSE06 saddle search and single point, in our DFT code, 2 runs (149 atoms): 22 to 24 s each on one H100.", "r²SCAN relaxation and single point, in our DFT code, 3 runs (149 atoms): 120 to 344 s each on 8 vCPUs (AMD EPYC, AMD EPYC 9755, Intel Xeon).", "HSE06 relaxation and single point, in our DFT code, 3 runs (149 atoms): 20 to 25 s each on one H100.", "the whole cell's rough r²SCAN force constants, by finite differences, in our DFT code, 4 runs (149 atoms): 128 to 156 s each on one H100.", "HSE06 saddle search and single point, in our DFT code (149 atoms): 438 s on 16 vCPUs (AMD EPYC).", "single points in HSE06, DD-PBE0, HISS, with the search for lower states, in our DFT code (149 atoms): 716 s on 16 vCPUs (AMD EPYC).", "the whole cell's rough r²SCAN force constants, by finite differences, in our DFT code (149 atoms): 8,545 s on 4 vCPUs (AMD EPYC).", "single point with r²SCAN, then the RPA, in our DFT code, 2 runs (149 atoms): 71 to 78 s each on one H100.", "single points in r²SCAN, HSE06, DD-PBE0, HISS, with the search for lower states, in our DFT code, 2 runs (149 atoms): 35 s each on one H100."]}